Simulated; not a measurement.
{"material": "P2₁/m HfS₃(001) on Pca2₁ ZrO₂(110)", "family": "junctions of semiconductors and insulators", "design": {"substrate": "ZrO2 Pca2_1", "film": "HfS3", "fit": 1}, "method": "One abrupt interface between two stoichiometric slabs in vacuum, at 0 K, with the film strained to the substrate. Indices are on the axes of each space group's standard setting. Each crystal was relaxed beforehand in r²SCAN+rVV10 in VASP. The learned potential PET-MAD ranked its faces and endings, and with D3 chose the arrangement, and but for magnetic metals and some other magnets set the film's thinning and inner displacements and each slab's far face, which DFT holds as they are. r²SCAN+rVV10 in our DFT code (PAW, 480 eV, dipole correction) relaxed up to 6 Å on each side of the interface, and the same atoms of each slab alone, for up to three pairs of endings. The values are those of the pair with the highest work of separation less the cost of its two cuts, which is the potential's less what the bare slabs gain in DFT. Band edges are those of the unstrained bulk crystals in HSE06, plus any spin–orbit shift from r²SCAN in VASP, lined up by the atoms' potentials in each slab's middle, and followed to the interface along any field there.", "check_against_measurements": {"summary": "The valence offsets were compared with published measurements on 103 pairs, whatever face was measured, and the conduction offsets on 40, many of them derived from measured gaps. They were 0.91 and 0.93 eV off (root mean square). Half of the valence offsets were within 0.38 eV, but 19 missed by over 1 eV, and the worst by 3.9 eV. Sorted afterwards, those with a face that is said to be made neutral by a partly filled plane, or with a warning of a field, did no better than predicting no change, and those with a gap of over 6 eV were about 1.2 eV off. The work and the dipole are unchecked. About a fifth of the library was added after this comparison: most of its magnets, ordered alloys and semimetals, every crystal of over 24 atoms, and those with Pr, Nd or a noble gas.", "properties": {"valence offset": {"bar": "missed, with a mean error in a change of 0.92 eV, against a bar of 0.35 and 1.76 for predicting no change", "least_change_taken_as_resolved": "0.95 eV"}, "conduction offset": {"bar": "missed, with a mean error in a change of 0.70 eV, against a bar of 0.35 and 1.42 for predicting no change", "least_change_taken_as_resolved": "0.95 eV"}}}, "warnings": ["Nothing tests how far the two crystals would react in time, or whether this interface could be grown. Other faces, endings or oxygen contents can give very different values."], "substrate": {"formula": "ZrO2", "space_group": "Pca2_1", "lattice_lengths_A": [5.272, 5.064, 5.085], "face": "(110)", "cells_in_the_ending": 1, "outer_planes_before_relaxing": "ZrO₃, Zr at 0.4 Å, O at 0.9 Å, O at 1.3 Å", "on_the_relaxed_bare_face": "each element's outermost atom lies at a depth of 0.0 Å for O and 0.4 Å for Zr", "hse06_gap_eV": 5.5, "r2scan_rvv10_gap_without_spin_orbit_coupling_eV": 4.39, "spin_orbit_coupling_included": true, "bare_ionisation_energy_eV": 6.95, "bare_electron_affinity_eV": 1.45}, "film": {"formula": "HfS3", "space_group": "P2_1/m", "lattice_lengths_A": [5.096, 3.591, 8.996], "face": "(001)", "cells_in_the_ending": 1, "outer_planes_before_relaxing": "S₂, Hf at 1.6 Å, S at 2.5 Å", "on_the_relaxed_bare_face": "each element's outermost atom lies at a depth of 0.0 Å for S and 1.5 Å for Hf", "note": "The lattice lengths are the unstrained crystal's, and the bare levels the strained film's.", "hse06_gap_eV": 1.94, "r2scan_rvv10_gap_without_spin_orbit_coupling_eV": 1.41, "spin_orbit_coupling_included": true, "bare_ionisation_energy_eV": 6.59, "bare_electron_affinity_eV": 4.65}, "fit": "2 cells of HfS₃(001) on 1 of ZrO₂(110), with [100] along [001], in 37.2 Å² and 108 atoms; the film is strained by +1.8% and −0.2% in the plane and −0.4% along its normal", "values": {"valence_offset_eV": -0.14, "conduction_offset_eV": -3.7, "work_of_separation_J_per_m2": 0.58, "shortest_distance_across_A": 2.94, "interface_dipole_eV": -0.5, "alignment": "between types I and II, as the two valence edges are nearly level"}, "standard_errors": {}, "definitions": {"valence_offset_eV": "The film's valence edge less the substrate's.", "conduction_offset_eV": "The film's conduction edge less the substrate's.", "work_of_separation_J_per_m2": "The energy to part the interface into two relaxed slabs, with the film still strained.", "shortest_distance_across_A": "The shortest distance between an atom of the substrate and one of the film.", "interface_dipole_eV": "How far joining raises the film's levels against the substrate's, from where a common vacuum level puts them."}, "search": ["the learned potential PET-MAD, with D3's dispersion, relaxed 32 placings of 2 pairs of endings, and has a work of separation of 0.76 J/m² for this one", "ZrO₂ ends, before relaxing and in one cell of its face, in ZrO₃, Zr at 0.4 Å, O at 0.9 Å, O at 1.3 Å", "HfS₃ ends, before relaxing and in one cell of its face, in S₂, Hf at 1.6 Å, S at 2.5 Å"], "other_endings": ["in the same DFT with ZrO₂ ending in O, Zr₂O at 0.6 Å, O₂ at 0.9 Å, ZrO₃ at 2.4 Å, which ranks 0.23 J/m² behind: valence offset −0.07 eV, conduction offset −3.63 eV, dipole −0.53 eV and work of separation 0.50 J/m², with a bare ionisation energy of 7.05 eV for ZrO₂ and S–Zr nearest across (its joined cell's furthest atom, of O, moved 0.36 Å)"], "bonding": "shortest distance across 2.94 Å (S–Zr, the film's atom first); contacts within 1.17 times their covalent radii and 0.7 Å of both atoms' shortest: S–Zr 5.4 per nm² at 2.94–2.99 Å", "structure": {"cell_A": [[5.085, 0.0, 0.0], [0.0, 7.31, 0.0], [0.0, 0.0, 56.0]], "symbols": "O O O Zr Zr O O Zr Zr O O O O O O Zr Zr O O Zr Zr O O O O O O Zr Zr O O Zr Zr O O O O O O Zr Zr O O Zr Zr O O O O O O Zr Zr O O Zr Zr O O O S S Hf S S Hf S S S S Hf S S Hf S S S S Hf S S Hf S S S S Hf S S Hf S S S S Hf S S Hf S S S S Hf S S Hf S S", "substrate_atoms": 60, "positions_from_the_learned_potential_A": [[1.22, 3.36, 6.59], [3.44, 0.46, 6.62], [3.85, 3.26, 6.8], [0.04, 4.95, 7.04], [5.02, 1.58, 7.07], [0.86, 6.87, 7.13], [3.31, 5.37, 7.95], [2.55, 3.38, 8.37], [2.57, 7.21, 8.39], [1.28, 1.69, 8.7], [0.77, 4.56, 8.81], [3.85, 1.62, 8.82], [1.26, 6.86, 10.19], [3.26, 3.97, 10.24], [3.81, 6.76, 10.35], [0.03, 1.26, 10.5], [5.07, 5.09, 10.65], [0.71, 3.1, 11.1], [3.25, 1.59, 11.56], [2.55, 6.93, 12.07], [2.55, 3.4, 12.19], [1.27, 5.25, 12.32], [0.71, 0.7, 12.41], [3.81, 5.11, 12.45], [1.27, 3.08, 13.86], [3.25, 0.18, 13.9], [3.81, 2.94, 13.99], [0.01, 4.8, 14.12], [0.01, 1.26, 14.24], [0.71, 6.6, 14.76], [3.25, 5.1, 15.21], [2.55, 3.13, 15.72], [2.55, 6.9, 15.85], [1.27, 1.45, 15.97], [0.71, 4.2, 16.07], [3.81, 1.31, 16.1], [1.27, 6.58, 17.52], [3.25, 3.69, 17.55], [3.81, 6.45, 17.64], [0.01, 0.99, 17.77], [0.01, 4.77, 17.9], [0.71, 2.8, 18.41], [3.26, 1.3, 18.85], [2.53, 6.62, 19.34], [2.57, 3.13, 19.48], [1.27, 4.95, 19.61], [0.73, 0.42, 19.72], [3.81, 4.83, 19.76], [1.3, 2.78, 21.14], [3.33, 7.12, 21.16], [3.82, 2.7, 21.27], [0.03, 4.5, 21.57], [0.01, 1.01, 21.59], [0.79, 6.34, 22.0], [3.41, 4.83, 22.82], [2.49, 2.82, 22.92], [2.57, 6.75, 22.98], [1.31, 1.14, 23.16], [0.89, 3.96, 23.31], [3.77, 1.04, 23.35], [0.24, 0.86, 49.4], [2.31, 0.84, 49.41], [1.28, 2.68, 47.87], [3.83, 2.67, 46.96], [1.28, 0.85, 46.04], [3.82, 0.85, 45.13], [2.78, 2.69, 43.6], [4.85, 2.66, 43.59], [1.42, 0.87, 40.54], [3.5, 0.84, 40.54], [2.46, 2.68, 39.01], [5.0, 2.68, 38.09], [2.46, 0.85, 37.17], [5.0, 0.85, 36.25], [3.96, 2.69, 34.72], [0.94, 2.66, 34.71], [2.6, 0.87, 31.66], [4.67, 0.84, 31.66], [3.64, 2.68, 30.12], [1.1, 2.68, 29.22], [3.64, 0.85, 28.29], [1.09, 0.86, 27.39], [0.05, 2.67, 25.91], [2.12, 2.69, 25.84], [0.24, 4.51, 49.4], [2.31, 4.49, 49.41], [1.28, 6.33, 47.87], [3.83, 6.33, 46.96], [1.28, 4.5, 46.04], [3.82, 4.5, 45.13], [2.78, 6.34, 43.6], [4.85, 6.32, 43.59], [1.42, 4.53, 40.54], [3.5, 4.49, 40.54], [2.46, 6.33, 39.01], [5.0, 6.33, 38.09], [2.46, 4.51, 37.17], [5.0, 4.5, 36.25], [3.96, 6.34, 34.72], [0.94, 6.32, 34.71], [2.6, 4.53, 31.66], [4.67, 4.49, 31.66], [3.64, 6.33, 30.12], [1.1, 6.33, 29.21], [3.64, 4.51, 28.29], [1.09, 4.5, 27.39], [0.04, 6.33, 25.88], [2.12, 6.34, 25.8]], "relaxed_positions_A": [[1.22, 3.36, 6.59], [3.44, 0.46, 6.62], [3.85, 3.26, 6.8], [0.04, 4.95, 7.04], [5.02, 1.58, 7.07], [0.86, 6.87, 7.13], [3.31, 5.37, 7.95], [2.55, 3.38, 8.37], [2.57, 7.21, 8.39], [1.28, 1.69, 8.7], [0.77, 4.56, 8.81], [3.85, 1.62, 8.82], [1.26, 6.86, 10.19], [3.26, 3.97, 10.24], [3.81, 6.76, 10.35], [0.03, 1.26, 10.5], [5.07, 5.09, 10.65], [0.71, 3.1, 11.1], [3.25, 1.59, 11.56], [2.55, 6.93, 12.07], [2.55, 3.4, 12.19], [1.27, 5.25, 12.32], [0.71, 0.7, 12.41], [3.81, 5.11, 12.45], [1.27, 3.08, 13.86], [3.25, 0.18, 13.9], [3.81, 2.94, 13.99], [0.01, 4.8, 14.12], [0.01, 1.26, 14.24], [0.71, 6.6, 14.76], [3.25, 5.1, 15.21], [2.55, 3.13, 15.72], [2.55, 6.9, 15.85], [1.27, 1.45, 15.97], [0.71, 4.2, 16.07], [3.81, 1.31, 16.1], [1.27, 6.58, 17.52], [3.25, 3.69, 17.55], [3.81, 6.45, 17.64], [0.01, 0.99, 17.77], [0.01, 4.77, 17.9], [0.71, 2.8, 18.41], [3.26, 1.29, 18.86], [2.53, 6.62, 19.33], [2.57, 3.12, 19.47], [1.27, 4.95, 19.61], [0.73, 0.42, 19.73], [3.81, 4.83, 19.77], [1.3, 2.78, 21.15], [3.33, 7.13, 21.16], [3.83, 2.69, 21.27], [0.03, 4.5, 21.55], [0.01, 1.0, 21.59], [0.78, 6.33, 22.02], [3.42, 4.82, 22.82], [2.49, 2.82, 22.9], [2.57, 6.74, 22.95], [1.31, 1.13, 23.17], [0.9, 3.95, 23.33], [3.77, 1.02, 23.37], [0.2, 0.84, 49.44], [2.28, 0.82, 49.45], [1.25, 2.66, 47.91], [3.79, 2.66, 47.0], [1.25, 0.83, 46.08], [3.79, 0.83, 45.17], [2.75, 2.67, 43.64], [4.82, 2.65, 43.62], [1.38, 0.86, 40.57], [3.46, 0.82, 40.58], [2.43, 2.66, 39.04], [4.97, 2.66, 38.12], [2.42, 0.84, 37.2], [4.96, 0.83, 36.29], [3.92, 2.67, 34.76], [0.91, 2.65, 34.74], [2.56, 0.86, 31.69], [4.64, 0.82, 31.7], [3.6, 2.66, 30.16], [1.06, 2.66, 29.25], [3.6, 0.84, 28.31], [1.05, 0.84, 27.4], [0.02, 2.66, 25.9], [2.09, 2.68, 25.86], [0.2, 4.5, 49.44], [2.28, 4.48, 49.45], [1.25, 6.32, 47.91], [3.79, 6.32, 47.0], [1.25, 4.49, 46.08], [3.79, 4.49, 45.17], [2.75, 6.33, 43.64], [4.82, 6.31, 43.62], [1.38, 4.51, 40.57], [3.46, 4.48, 40.58], [2.43, 6.32, 39.04], [4.97, 6.32, 38.12], [2.42, 4.49, 37.2], [4.96, 4.49, 36.29], [3.92, 6.33, 34.76], [0.91, 6.31, 34.74], [2.56, 4.51, 31.69], [4.64, 4.48, 31.7], [3.6, 6.32, 30.16], [1.06, 6.32, 29.24], [3.6, 4.49, 28.32], [1.05, 4.48, 27.4], [-0.0, 6.31, 25.89], [2.07, 6.32, 25.82]], "largest_force_eV_per_A": 0.025}, "run_times": ["structure search with the learned potential PET-MAD and D3 (108 atoms): 246 s on 16 vCPUs (AMD EPYC).", "r²SCAN+rVV10 potentials and edges of a bulk crystal in our DFT code, 2 runs (8 to 12 atoms): 7 to 8 s each on 16 vCPUs (Intel Xeon).", "HSE06 band edges of a bulk crystal in our DFT code, 2 runs (8 to 12 atoms): 8 to 13 s each on 16 vCPUs (AMD EPYC, Intel Xeon).", "r²SCAN+rVV10 relaxation of a slab in our DFT code, 5 runs (48 to 108 atoms): 33 to 628 s each on 16 vCPUs (AMD EPYC, Intel Xeon).", "r²SCAN+rVV10 single point of a slab in our DFT code, 5 runs (48 to 108 atoms): 32 to 249 s each on 16 vCPUs (Intel Xeon)."]}